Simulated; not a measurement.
{"title": "Ordered monolayers of R–SO₃H (R = dodecyl) on bare Ni(111)", "method": "Plane-wave PAW DFT in VASP 6.6.1, at 0 K with no vibrations. rev-vdW-DF2 relaxed the structures, and r²SCAN+rVV10, optB88-vdW and BEEF-vdW are single points on those. The three vdW-DFs use VASP's recommended PAW datasets at 500 eV, and r²SCAN+rVV10 harder ones at 600 eV. The single points have real-space projectors, a dipole correction and on a metal a finer mesh of k-points than the relaxations. Smearing is Gaussian, of 0.15 eV on a metal and otherwise 0.03, and energies are extrapolated to none. At each density, rigid molecules with extended chains were packed from random starts, the learned potential PET-MAD-S with D3 relaxed and varied the best of those, and DFT relaxed the lowest few. The free molecule is the lowest of up to four conformers, with its chain extended. The face is a ferromagnet, with collinear spins.", "known_errors": "This kind of calculation missed our marks against measured monolayers, each of which was compared at its measured density, or else at the one with the lowest energy per molecule. For 33 layers the change of work function was off by 0.5 to 0.6 eV (69 to 87%, by the functional), mostly too negative, which is about as poor as guessing one value. Only 8 of those were measured from a clean face, and there rev-vdW-DF2 was off by 0.4 eV (56%). The tilts of 22 were off by 23° (109%), mostly too large. The thicknesses of 13 were off by 18%, and the densities of 18 by 19%, both mostly too small. The energies are unchecked. A second, harder search of 55 random layers found a packing over 0.1 eV lower for 3 of them, by up to 0.3 eV (16%). It moved their changes of work function, which depend strongly on the packing, by about 0.14 eV (12%) on average, and by up to 1.6 eV. Finer k-points moved 16 layers' energies by at most 0.02 eV (0.3% on average). The layer is a perfect crystal with at most three molecules in its cell, on a flat face. So small a cell can space the heads unevenly, which overstates a layer's crowding. A real layer has disordered chains, domains and pinholes, and may rebuild the face, as thiolates do on Cu, Ag and Au by binding adatoms. The search started from the stated form of the head, with acidic protons free to move, so another form may be lower. No barrier to forming the layer, or to its falling apart, was calculated. The energies leave out the entropy that a gas loses on binding, and any solvent, so they don't by themselves say which density forms. ", "face": {"name": "bare Ni(111)", "made": "The slab was cut from the bulk crystal, with 4 atomic layers. The lowest 2 are held at the bulk's places. It keeps the lattice constants of r²SCAN+rVV10, and was relaxed again in each layer's own cell."}, "molecule": {"formula": "C₁₂H₂₆O₃S", "smiles": "OS(=O)(=O)CCCCCCCCCCCC", "R": "dodecyl"}, "equation": "R–SO₃H → RSO₃* + ½ H₂", "notation": "* marks what is on the face, and a negative energy is downhill from the clean face and the gas. A tilt is from the face's normal, and the thickness runs from the clean face's highest atom to each molecule's highest, both other than H, and is averaged over the cell's molecules. The change of work function is that of the vacuum level over the face, against that under the slab. The change of moment is the whole cell's spin less the clean slab's, and is uncertain by about 0.2 μB, a third of a thiolate's.", "layers": [{"molecules_per_nm²": 4.81, "area_per_molecule_Å²": 20.8, "molecules_in_the_cell": 1, "k_points": "8×10, and 6×7 in r²SCAN+rVV10", "energy_of_the_equation_per_molecule_eV": {"rev-vdW-DF2": -2.0, "r²SCAN+rVV10": -2.36, "optB88-vdW": -2.57, "BEEF-vdW": -1.5}, "energy_per_area_in_rev-vdW-DF2_eV_per_nm²": -9.6, "change_of_work_function_eV": {"rev-vdW-DF2": -0.51, "r²SCAN+rVV10": -0.36, "optB88-vdW": -0.47, "BEEF-vdW": -0.3}, "change_of_moment_per_molecule_μB": {"rev-vdW-DF2": 0.3, "r²SCAN+rVV10": 0.1, "optB88-vdW": 0.2, "BEEF-vdW": 0.2}, "work_function_of_the_clean_slab_eV": {"rev-vdW-DF2": 5.36, "r²SCAN+rVV10": 5.02, "optB88-vdW": 5.39, "BEEF-vdW": 5.28}, "tilt_of_each_tail_degrees": [30], "thickness_Å": 16.4, "gauche_bonds_within_the_cell's_tails": 0, "each_molecule's_bonds_to_the_face_Å": ["O–Ni 1.95, O–Ni 1.98"], "packings_relaxed_with_the_potential": 78, "DFT's_other_packings_above_it_eV_per_molecule": [0.07, 0.1]}, {"molecules_per_nm²": 3.85, "area_per_molecule_Å²": 26.0, "molecules_in_the_cell": 1, "k_points": "7×10, and 5×8 in r²SCAN+rVV10", "energy_of_the_equation_per_molecule_eV": {"rev-vdW-DF2": -1.9, "r²SCAN+rVV10": -2.37, "optB88-vdW": -2.47, "BEEF-vdW": -1.22}, "energy_per_area_in_rev-vdW-DF2_eV_per_nm²": -7.3, "change_of_work_function_eV": {"rev-vdW-DF2": -0.39, "r²SCAN+rVV10": -0.29, "optB88-vdW": -0.35, "BEEF-vdW": -0.22}, "change_of_moment_per_molecule_μB": {"rev-vdW-DF2": 0.2, "r²SCAN+rVV10": 0.2, "optB88-vdW": 0.2, "BEEF-vdW": 0.2}, "work_function_of_the_clean_slab_eV": {"rev-vdW-DF2": 5.37, "r²SCAN+rVV10": 5.0, "optB88-vdW": 5.39, "BEEF-vdW": 5.28}, "tilt_of_each_tail_degrees": [51], "thickness_Å": 12.8, "gauche_bonds_within_the_cell's_tails": 0, "each_molecule's_bonds_to_the_face_Å": ["O–Ni 1.96, O–Ni 1.97"], "packings_relaxed_with_the_potential": 80, "DFT's_other_packings_above_it_eV_per_molecule": [0.09, 0.1]}, {"molecules_per_nm²": 3.21, "area_per_molecule_Å²": 31.2, "molecules_in_the_cell": 1, "k_points": "7×9, and 5×6 in r²SCAN+rVV10", "energy_of_the_equation_per_molecule_eV": {"rev-vdW-DF2": -1.98, "r²SCAN+rVV10": -2.42, "optB88-vdW": -2.53, "BEEF-vdW": -1.41}, "energy_per_area_in_rev-vdW-DF2_eV_per_nm²": -6.4, "change_of_work_function_eV": {"rev-vdW-DF2": 0.05, "r²SCAN+rVV10": 0.16, "optB88-vdW": 0.12, "BEEF-vdW": 0.23}, "change_of_moment_per_molecule_μB": {"rev-vdW-DF2": 0.2, "r²SCAN+rVV10": 0.2, "optB88-vdW": 0.1, "BEEF-vdW": 0.2}, "work_function_of_the_clean_slab_eV": {"rev-vdW-DF2": 5.38, "r²SCAN+rVV10": 5.02, "optB88-vdW": 5.38, "BEEF-vdW": 5.28}, "tilt_of_each_tail_degrees": [57], "thickness_Å": 11.5, "gauche_bonds_within_the_cell's_tails": 0, "each_molecule's_bonds_to_the_face_Å": ["O–Ni 1.95, O–Ni 1.96"], "packings_relaxed_with_the_potential": 80, "DFT's_other_packings_above_it_eV_per_molecule": [0.14, 0.17]}], "between_the_densities": {"molecules_per_nm²_with_the_lowest_energy_per_molecule": {"rev-vdW-DF2": 4.81, "r²SCAN+rVV10": 3.21, "optB88-vdW": 4.81, "BEEF-vdW": 4.81}, "one_density_is_within_0.05_eV_of_the_lowest_in_every_method": false, "energy_of_each_added_molecule_eV": {"from 3.21 to 3.85 per nm²": {"rev-vdW-DF2": -1.5, "r²SCAN+rVV10": -2.1, "optB88-vdW": -2.2, "BEEF-vdW": -0.3}, "from 3.85 to 4.81 per nm²": {"rev-vdW-DF2": -2.4, "r²SCAN+rVV10": -2.3, "optB88-vdW": -3.0, "BEEF-vdW": -2.6}}, "note": "An added molecule's energy is a small difference between two layers, which magnifies their errors several times."}, "structure_of_one_layer": {"molecules_per_nm²": 4.81, "cell_Å": [[-4.901, 0.0, 0.0], [0.0, -4.244, 0.0], [0.0, 0.0, 42.0]], "atoms_Å": ["Ni -2.45 -2.83 1.00 held", "Ni -1.23 -3.54 3.00 held", "Ni -4.91 -0.01 5.01", "Ni -3.68 -0.72 6.96", "Ni 0.00 -2.83 1.00 held", "Ni -3.68 -3.54 3.00 held", "Ni -2.44 0.00 5.03", "Ni -1.21 -0.72 7.14", "Ni -1.23 -0.71 1.00 held", "Ni 0.00 -1.41 3.00 held", "Ni -3.67 -2.13 5.01", "Ni -2.47 -2.84 7.10", "Ni -3.68 -0.71 1.00 held", "Ni -2.45 -1.41 3.00 held", "Ni -1.24 -2.12 5.05", "Ni -4.90 -2.84 6.97", "O -2.75 1.20 9.02", "S -1.85 0.39 9.94", "O -0.97 1.19 10.77", "O -1.08 -0.60 9.11", "C -3.04 -0.43 10.99", "C -2.54 -0.78 12.39", "C -3.71 -1.32 13.23", "C -3.32 -1.75 14.65", "C -4.53 -2.21 15.46", "C -4.21 -2.71 16.87", "C -5.45 -3.14 17.65", "C -5.16 -3.66 19.06", "C -6.43 -4.07 19.82", "C -6.16 -4.60 21.22", "C -7.42 -5.00 21.98", "C -7.15 -5.53 23.38", "H -3.87 0.29 11.04", "H -3.40 -1.31 10.43", "H -2.12 0.12 12.87", "H -1.74 -1.53 12.34", "H -4.18 -2.17 12.71", "H -4.50 -0.54 13.29", "H -2.58 -2.57 14.59", "H -2.82 -0.91 15.17", "H -5.05 -3.02 14.90", "H -5.26 -1.38 15.53", "H -3.68 -1.91 17.43", "H -3.50 -3.56 16.81", "H -5.99 -3.92 17.08", "H -6.15 -2.28 17.71", "H -4.48 -4.53 19.00", "H -4.62 -2.88 19.63", "H -6.97 -4.84 19.23", "H -7.11 -3.20 19.88", "H -5.48 -5.47 21.16", "H -5.61 -3.83 21.81", "H -8.10 -4.13 22.04", "H -7.96 -5.76 21.39", "H -6.66 -4.76 24.01", "H -8.07 -5.84 23.89", "H -6.47 -6.40 23.35"]}, "run_times": ["rev-vdW-DF2 relaxation of a molecule in VASP, with the learned potential PET-MAD-S choosing the steps, 3 runs (42 atoms): 428 to 532 s each on 32 vCPUs (AMD EPYC, Intel Xeon).", "single points of a molecule in VASP, in rev-vdW-DF2, optB88-vdW, BEEF-vdW (42 atoms): 502 s on 32 vCPUs (AMD EPYC).", "single points of a molecule in VASP, in r²SCAN+rVV10 (42 atoms): 347 s on 32 vCPUs (AMD EPYC).", "rev-vdW-DF2 relaxation of a molecule in VASP, with the learned potential PET-MAD-S choosing the steps (2 atoms): 160 s on 8 vCPUs (AMD EPYC).", "single points of a molecule in VASP, in rev-vdW-DF2, optB88-vdW, BEEF-vdW (2 atoms): 206 s on 8 vCPUs (AMD EPYC).", "single points of a molecule in VASP, in r²SCAN+rVV10 (2 atoms): 183 s on 8 vCPUs (AMD EPYC).", "search over packings with the learned potential PET-MAD-S and D3, 3 runs (57 to 65 atoms): 227 to 376 s each on 16 vCPUs (AMD EPYC).", "rev-vdW-DF2 relaxation in VASP, with the learned potential PET-MAD-S choosing the steps, 9 runs (57 to 65 atoms): 5,782 to 14,385 s each on 32 vCPUs (AMD EPYC, Intel Xeon).", "rev-vdW-DF2 relaxation in VASP, with the learned potential PET-MAD-S choosing the steps, 8 runs (16 to 24 atoms): 1,408 to 2,569 s each on 16 vCPUs (AMD EPYC, Intel Xeon).", "single points in VASP, in rev-vdW-DF2, optB88-vdW, BEEF-vdW, with spin, 10 runs (16 to 65 atoms): 2,346 to 6,701 s each on 32 vCPUs (AMD EPYC, Intel Xeon).", "single points in VASP, in r²SCAN+rVV10, with spin, 6 runs (16 to 65 atoms): 3,014 to 15,171 s each on 32 vCPUs (AMD EPYC)."]}